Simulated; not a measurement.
{"reaction": "CuI + SiH2Cl2 → CuH + SiHCl2I", "what": "Exchange of ligands in the gas: I on Cu changes places with H on the Si of SiH2Cl2.", "about": "One reaction of two uncharged molecules in the gas. The first is a precursor for atomic layer or chemical vapour deposition, a fragment of one or the product of its earlier exchanges, and the other a co-reactant, etchant, by-product or radical that it may meet. Such reactions run where doses overlap, and are only analogues of those on a surface. The reaction was listed by rule, so the same pair may react faster in another way, and its molecules may never have been made. Each is taken as a monomer, though some, such as BH3 and many of Al's, dimerise. Formulas show which atoms are joined, and no multiple bonds.", "method": {"program": "PySCF 2.15.1, in Gaussian basis sets with density fitting. Elements beyond Kr have scalar-relativistic core potentials, and lighter ones no relativity.", "search": "The learned potential OrbMol-v2 searched each molecule's shapes, conformers and spins. It sought the path from random guesses with the bonds half made, and by drawing the free molecules together, and followed each saddle down on both sides. Isomers of one complex are taken to interconvert freely.", "structures": "The lowest few forms of each molecule and the lowest path's saddles were relaxed in ωB97X-D3(BJ), in def2-TZVP with def2-SVP on C and H. So were that path's intermediates, and the reactants' complex and the deepest one where the potential binds them by over 34 kJ/mol, in one whole spin. That functional also gave the harmonic vibrations (by finite differences), the dipoles, the Mayer bond orders and the Hirshfeld charges, whose free atoms are spherical, spin-restricted Hartree–Fock ones.", "energies": "Single points on those structures in def2-TZVPD, with no counterpoise correction. ωB97M-V is the main method, and each molecule has the spin that is lowest in it. Open shells are unrestricted, and so is a singlet saddle, pair's complex or molecule with a partly filled d shell, where ωB97X-D3(BJ) finds that lower. Those states were tested for stability only in that functional, from which the others start. The d⁰ molecules of Cr, Ru and Os were tested too, unless a doubt says otherwise, but are taken as open shells only where all four functionals prefer that by 8 kJ/mol or more, since exact exchange favours it. Other singlet molecules are restricted and untested. r²SCAN has no exact exchange, and usually puts barriers too low. Spin–orbit coupling is left out, but for the levels of free O, OH and halogen atoms, which are from separate first-order PBE0 runs in our DFT code.", "CCSD(T)": "On restricted Hartree–Fock orbitals with a frozen core, in def2-TZVPP, plus MP2's change on going to def2-QZVPP. It isn't extrapolated to a complete basis. Transition metals' outer s and p shells, and the d shells of Ga to Br and In to I, are correlated in these valence bases with no counterpoise correction, which overbinds their saddles and complexes (by up to 26 kJ/mol, or 39%, in a few tests in MP2).", "thermal_terms": "Ideal gases at 1 bar, of rigid rotors with unscaled harmonic vibrations, each in one conformer. The entropy of modes under about 100 cm⁻¹ is damped by Grimme's formula. All the methods share these terms.", "rates": "Transition-state theory from the free reactants over each saddle, with Eckart's tunnelling. That is in series with their meeting, as hard spheres 5 Å across, and with the products' parting, by detailed balance with such a meeting (or for a single product, with its falling apart at kT/h). They're forward rates, in the limit of high pressure, with any complex in a steady state. An error of 10 kJ/mol changes one eightfold at 300 °C. The shared entropies' error can be tenfold too, and isn't in the spread."}, "known_errors": ["Against measurements on small molecules, ωB97M-V missed three of our five marks. Its reaction enthalpies are off by 7 kJ/mol on average (8%) in 27 cases with no transition metal, which passed, and by 20 (24%) in 14 with one, which missed. Its 16 rates of abstraction are off threefold on average, which passed. Its 12 other rates are off twentyfold, and their changes between like cases by 106%, which missed. The worst are its only two of transition metals: Ti(NMe2)4 with NH3 is ten million times too slow, for no known reason, and Fe(CO)4 with H2, which changes spin, 20,000 times too fast. Its 20 activation energies are off by 7 kJ/mol (42%), which missed. In that order CCSD(T), which lacks that Ti case, is off by 6%, 16%, elevenfold, eightfold and 21%. Four more cases have no calculated rate. Nearly all the rates are of silanes and germanes, and none is of Mo, W, Ru, Rh or Ir, nor of an exchange between centres, a silylation, an addition to an oxo or a transfer of O.", "In 47 random cases with a rate, most of them small, a separate search from other random starts gave one over ten times higher in 1 (2%), by 300,000 times, and over ten times lower in 2.", "DFT refines only the potential's lowest saddle for a stage, unless that fails. "], "molecules": {"CuI": {"spin": "singlet", "reacting_bonds": ["Cu–I 2.37 Å, order 1.04"], "charges_e": ["Cu +0.36"], "dipole_D": 5.15, "symmetry_number": 1}, "SiH2Cl2": {"spin": "singlet", "reacting_bonds": ["Si–H 1.47 Å, order 0.94"], "charges_e": ["Si +0.35"], "dipole_D": 1.23, "symmetry_number": 2}, "CuH": {"spin": "singlet", "reacting_bonds": ["Cu–H 1.49 Å, order 1.02"], "charges_e": ["Cu +0.20"], "dipole_D": 3.02, "symmetry_number": 1}, "SiHCl2I": {"spin": "singlet", "reacting_bonds": ["Si–I 2.40 Å, order 1.21"], "charges_e": ["Si +0.30"], "dipole_D": 0.76, "symmetry_number": 1}}, "reaction_enthalpy_at_298_K_kJ_mol": {"ωB97M-V": 88.1, "PW6B95-D3(BJ)": 88.8, "PBE0-D3(BJ)": 84.6, "r²SCAN-D4": 77.0, "CCSD(T)": 87.5, "range": "11.8 kJ/mol, 14% of their mean size", "signs": "agree"}, "of_which_zero_point_kJ_mol": -9.3, "reaction_entropy_at_298_K_J_mol_K": -3.3, "ωB97M-V_reaction_free_energy_at_1_bar_kJ_mol": {"100 °C": 89.4, "200 °C": 89.7, "300 °C": 89.9, "400 °C": 90.1}, "paths": [{"whole_spin": "singlet", "tries": 192, "path": "The lowest that one search found. A lower one may exist.", "another_search": "Those tries were in two searches, of which the other gave a fall through the same pass as a saddle here, and so only a ceiling on this rate.", "stages": [{"saddle_between": "the reactants' complex and the products' complex, by descents in DFT", "imaginary_mode_cm-1": "108i", "enthalpy_over_the_free_reactants_at_298_K_kJ_mol": {"ωB97M-V": 51.5, "PW6B95-D3(BJ)": 42.4, "PBE0-D3(BJ)": 32.1, "r²SCAN-D4": -8.3, "CCSD(T)": 30.2, "range": "59.8 kJ/mol, 182% of their mean size", "signs": "differ"}, "of_which_zero_point_kJ_mol": -1.7, "entropy_at_298_K_J_mol_K": -156.3, "parting": ["Cu–I 2.41 Å, order 0.77", "Si–H 2.63 Å, order 0.09"], "forming": ["Cu–H 1.49 Å, order 0.81", "Si–I 2.81 Å, order 0.53"], "other_bonds_between_the_two": ["Cu–Si 2.30 Å, order 0.61"], "charge_on_the_first_reactants_atoms_e": 0.19, "structure_Å": "Cu 0.00 0.00 0.00; I -0.34 2.16 -1.00; Cl -1.29 0.86 2.91; Si -1.90 0.88 0.97; H -0.26 -1.17 0.89; H -2.69 2.11 0.88; Cl -3.21 -0.57 0.41"}], "lowest_complexes_found": [{"what": "the reactants' complex", "enthalpy_over_the_free_reactants_at_298_K_kJ_mol": {"ωB97M-V": -71.8, "PW6B95-D3(BJ)": -73.1, "PBE0-D3(BJ)": -78.0, "r²SCAN-D4": -95.5, "range": "23.7 kJ/mol, 30% of their mean size", "signs": "agree"}, "entropy_at_298_K_J_mol_K": -136.2, "parting": ["Cu–I 2.37 Å, order 1.03", "Si–H 1.47 Å, order 0.95"], "forming": ["Cu–H 3.03 Å, order 0.00", "Si–I 4.47 Å, order 0.02"], "other_bonds_between_the_two": ["Cu–Cl 2.24 Å, order 0.48"], "charge_on_the_first_reactants_atoms_e": -0.15}]}], "rates": {"°C": [100, 200, 300, 400], "log10_rate_constant_cm3_per_molecule_and_s": {"ωB97M-V": [-22.2, -20.2, -19.1, -18.3], "PW6B95-D3(BJ)": [-22.1, -19.6, -18.3, -17.6], "PBE0-D3(BJ)": [-21.5, -19.0, -17.6, -16.8], "r²SCAN-D4": [-20.5, -18.1, -16.6, -15.5], "CCSD(T)": [-21.9, -19.3, -17.7, -16.8], "range": [1.7, 2.1, 2.5, 2.8]}, "ωB97M-V_log10_chance_per_collision": [-12.7, -10.7, -9.6, -8.8], "ωB97M-V_limited_at_300_°C_by": "a saddle", "ωB97M-V_tunnelling_factor_at_the_highest_saddle": [1.0, 1.0, 1.0, 1.0]}, "run_times": ["search over shapes, conformers and spins, with the learned potential OrbMol-v2, 4 runs (2 to 5 atoms): 10 to 17 s each on 4 vCPUs (AMD EPYC, Intel Xeon).", "ωB97X-D3(BJ) relaxations and vibrations, and single points in four functionals, in PySCF, 2 runs (2 atoms): 14 to 67 s each on 16 vCPUs (AMD EPYC).", "ωB97X-D3(BJ) relaxations and vibrations, and single points in four functionals, in PySCF (5 atoms): 66 s on 4 vCPUs (AMD EPYC).", "ωB97X-D3(BJ) relaxations and vibrations, and single points in four functionals, in PySCF (5 atoms): 113 s on 8 vCPUs (AMD EPYC).", "search for a reaction's path, with the learned potential OrbMol-v2, 2 runs (7 atoms): 110 to 131 s each on 16 vCPUs (AMD EPYC, Intel Xeon).", "ωB97X-D3(BJ) saddle search and vibrations, and single points in four functionals, in PySCF (7 atoms): 998 s on 8 vCPUs (AMD EPYC).", "ωB97X-D3(BJ) relaxation of a complex, its vibrations, and single points in four functionals, in PySCF, 2 runs (7 atoms): 344 to 451 s each on 8 vCPUs (AMD EPYC).", "CCSD(T) in a triple-zeta basis, and MP2 in that and a quadruple-zeta one, in PySCF (7 atoms): 1,318 s on 16 vCPUs (AMD EPYC).", "ωB97X-D3(BJ) single points along a path, in PySCF (7 atoms): 295 s on 8 vCPUs (AMD EPYC).", "CCSD(T) in a triple-zeta basis, and MP2 in that and a quadruple-zeta one, in PySCF, 3 runs (2 to 5 atoms): 11 to 81 s each on 4 vCPUs (AMD EPYC).", "CCSD(T) in a triple-zeta basis, and MP2 in that and a quadruple-zeta one, in PySCF (5 atoms): 155 s on 8 vCPUs (AMD EPYC)."]}